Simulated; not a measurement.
{"series": "Adsorption of NHx on bare bixbyite In₂O₃(111)", "what_changes": "the number of H", "about": "These values are gathered from the members' own records, and the series may have further members that aren't given here. A pair of members is compared in the methods that have both. The methods disagree on it if two put it in opposite orders, each by more than any stated margin, and it's otherwise too close to tell if one is within that margin. Signs are counted likewise. A percentage is null where the mean size is within the margin. Agreement between methods doesn't show that they're right.", "quantities": [{"quantity": "adsorption energy, in eV", "methods_and_checks": ["Plane-wave PAW DFT, with one adsorbate in a periodic slab's cell. A learned potential proposed the poses, r²SCAN+rVV10 relaxed the best, and the other functionals took its lowest structure, which they relaxed again on metals and left as it was elsewhere, so another form may be lower in them. Each value is for the lowest structure found in which the adsorbate stays whole, counted from the clean slab and the free adsorbate, and is negative for binding. A member that reacted in every start, or in effect in its lowest structure, is missing. Reactions weren't searched for and no barrier was calculated, so a member with no remark on a lower product may be only metastable too. Members can also differ in their cell, as each one's coverage shows, and unlike surfaces in their slab's thickness and in how fully they're ended."], "members": [{"member": "N", "note": "0.6 per nm²; N bonded to the surface's O at 1.25 Å, with 2 In–O bonds of the slab opened; on a denser k-mesh than usual; this state may have a partly filled band, so its energy may depend more than usual on the coverage; its class is unchecked against measurements; its own record has a doubt", "r²SCAN+rVV10": -2.29, "rev-vdW-DF2": -2.73, "RPBE-D3": -2.44}, {"member": "NH2", "note": "0.6 per nm²; N bonded to the surface's O at 1.43 Å, with 1 In–O bond of the slab opened; on a denser k-mesh than usual; this state may have a partly filled band, so its energy may depend more than usual on the coverage; its class is unchecked against measurements; its own record has a doubt", "r²SCAN+rVV10": -1.44, "rev-vdW-DF2": -1.79, "RPBE-D3": -1.38}, {"member": "NH3", "note": "0.6 per nm²; N bonded to the surface's In at 2.33 Å", "r²SCAN+rVV10": -1.1, "rev-vdW-DF2": -0.95, "RPBE-D3": -0.85, "HSE06-D3": -1.05, "ωB97M-V": -1.07}], "agreement": {"margin": 0.05, "all methods": {"on_each_member's_sign": {"agree": 3, "disagree": 0}, "on_each_pair's_order": {"agree": 3, "disagree": 0}}, "rev-vdW-DF2 against r²SCAN+rVV10": {"on_each_member's_sign": {"agree": 3, "disagree": 0}, "on_each_pair's_order": {"agree": 3, "disagree": 0}, "mean_difference": -0.213, "mean_absolute_difference_as_percent_of_the_mean_size": 19.5, "mean_absolute_difference_in_changes_between_members_as_percent_of_their_mean_size": 49.6}, "RPBE-D3 against r²SCAN+rVV10": {"on_each_member's_sign": {"agree": 3, "disagree": 0}, "on_each_pair's_order": {"agree": 3, "disagree": 0}, "mean_difference": 0.0533, "mean_absolute_difference_as_percent_of_the_mean_size": 9.5, "mean_absolute_difference_in_changes_between_members_as_percent_of_their_mean_size": 33.6}}}]}